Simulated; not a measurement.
{"material": "Cmcm YGe(001) on R3c BaB₂O₄(11-20)", "family": "metals on semiconductors and insulators", "design": {"substrate": "BaB2O4", "film": "YGe", "fit": 1}, "method": "One abrupt interface between two stoichiometric slabs in vacuum, at 0 K, with the film strained to the substrate. Indices are on the axes of each space group's standard setting. Each crystal was relaxed beforehand in r²SCAN+rVV10 in VASP. The learned potential PET-MAD ranked its faces and endings, and with D3 chose the arrangement, and but for magnetic metals and some other magnets set the film's thinning and inner displacements and each slab's far face, which DFT holds as they are. r²SCAN+rVV10 in our DFT code (PAW, 480 eV, dipole correction) relaxed up to 6 Å on each side of the interface, and the same atoms of each slab alone, for up to three pairs of endings. The values are those of the pair with the highest work of separation less the cost of its two cuts, which is the potential's less what the bare slabs gain in DFT. Band edges are those of the unstrained bulk crystals in HSE06, plus any spin–orbit shift from r²SCAN in VASP, lined up by the atoms' potentials in each slab's middle, and followed to the interface along any field there.", "check_against_measurements": {"summary": "The barriers were compared with published measurements on 249 pairs, whatever face was measured and with a pair's two barriers related by its measured gap, and were 0.45 eV off for electrons and 0.53 for holes (root mean square), with the largest misses on wide gaps. Their differences between two substrates under one metal beat predicting none, though for electrons only narrowly without the gaps of over 5 eV, but those between two metals on one substrate didn't: they were 0.44 eV off against 0.38, though 70% of those measured at 0.2 eV or more had the right sign. The works were compared with those of 62 pairs, mostly from liquid drops on ceramics or glass and then raised by 28% (the median by which the solid metals' calculated surface energies exceed their liquids' measured surface tensions), and were 0.76 J/m² too high on average, most of all on nitrides, SiC and diamond, and their differences were worse than predicting none (1.04 against 0.54 J/m²). The dipole is unchecked. Where two metals' barriers were calculated to differ by 0.65 eV or more, the measured difference was typically a third of that, so a ranking of metals is the calculation's, and may not hold in real contacts. The 25 electron barriers that were calculated at 0.6 eV or less, with 1.5 eV or more for holes, were 0.5 eV too low on average. About a fifth of the library was added after this comparison: most of its magnets, ordered alloys and semimetals, every crystal of over 24 atoms, and those with Pr, Nd or a noble gas. Eleven electron barriers with those metals, seven of them Cr's, were then 0.77 eV off, or 0.43 without Cr on BN, which was 2.2 eV too low. Three more were stopped unfinished.", "properties": {"electron barrier": {"bar": "missed, with an error in a change of substrate of 0.63 eV, against a bar of 0.40 and 1.31 for predicting no change", "least_change_taken_as_resolved": "0.65 eV"}, "hole barrier": {"bar": "missed, with an error in a change of substrate of 0.80 eV, against a bar of 0.40 and 1.71 for predicting no change", "least_change_taken_as_resolved": "0.8 eV"}}, "failed": {"a barrier's change between two metals on one substrate": "an error of 0.44 eV, against a bar of 0.40 and 0.38 for predicting no change", "work of separation": "an error in a change of 1.04 J/m², against a bar of 0.45 and 0.54 for predicting no change"}}, "known_limit": "Against measurements of liquid metals on crystals with a gap, this method's works of separation did worse than predicting no change. They are those of ideal, clean faces, and can be many times the measured ones, above all on diamond, SiC and nitrides.", "warnings": ["Only those faces of BaB₂O₄ that have small cells were tried, so it may have one of lower energy.", "Nothing tests how far the two crystals would react in time, or whether this interface could be grown. Other faces, endings or oxygen contents can give very different values."], "caution": "Some of these results are doubtful; see the notes after them.", "substrate": {"formula": "BaB2O4", "space_group": "R3c", "lattice_lengths_A": [12.534, 12.534, 12.445], "face": "(11-20)", "cells_in_the_ending": 1, "outer_planes_before_relaxing": "O₂, Ba₂O at 0.5 Å, BaO at 0.9 Å, B₂O₂ at 1.3 Å", "on_the_relaxed_bare_face": "each element's outermost atom lies at a depth of 0.0 Å for O, 0.4 Å for Ba and 1.2 Å for B", "hse06_gap_eV": 6.72, "r2scan_rvv10_gap_without_spin_orbit_coupling_eV": 5.47, "spin_orbit_coupling_included": true, "bare_ionisation_energy_eV": 6.59, "bare_electron_affinity_eV": -0.14}, "film": {"formula": "YGe", "space_group": "Cmcm", "lattice_lengths_A": [4.276, 10.685, 3.942], "face": "(001)", "cells_in_the_ending": 1, "outer_planes_before_relaxing": "YGe, YGe at 2.0 Å", "on_the_relaxed_bare_face": "each element's outermost atom lies at a depth of 0.0 Å for Ge and 0.1 Å for Y", "note": "The lattice lengths are the unstrained crystal's, and the bare levels the strained film's.", "bare_work_function_eV": 3.18}, "fit": "8 cells of YGe(001) on 2 of BaB₂O₄(11-20), with [100] along [1-10-1], in 180.1 Å² and 348 atoms; the film is strained by +1.1% and −2.5% in the plane and +1.2% along its normal", "values": {"electron_barrier_eV": 1.59, "hole_barrier_eV": 5.14, "work_of_separation_J_per_m2": 0.88, "shortest_distance_across_A": 2.22, "interface_dipole_eV": 1.73}, "standard_errors": {}, "definitions": {"electron_barrier_eV": "The substrate's conduction edge less the Fermi level.", "hole_barrier_eV": "The Fermi level less the substrate's valence edge.", "work_of_separation_J_per_m2": "The energy to part the interface into two relaxed slabs, with the film still strained.", "shortest_distance_across_A": "The shortest distance between an atom of the substrate and one of the film.", "interface_dipole_eV": "How far joining raises the film's levels against the substrate's, from where a common vacuum level puts them."}, "search": ["the learned potential PET-MAD, with D3's dispersion, relaxed 32 placings, and has a work of separation of 1.11 J/m² for this one", "BaB₂O₄ ends, before relaxing and in one cell of its face, in O₂, Ba₂O at 0.5 Å, BaO at 0.9 Å, B₂O₂ at 1.3 Å", "YGe ends, before relaxing and in one cell of its face, in YGe, YGe at 2.0 Å"], "other_endings": [], "bonding": "shortest distance across 2.22 Å (Y–O, the film's atom first); contacts within 1.17 times their covalent radii and 0.7 Å of both atoms' shortest: Y–O 3.3 per nm² at 2.22–2.38 Å, Ge–Ba 5.0 per nm² at 3.13–3.87 Å, Y–Ba 0.6 per nm² at 3.73 Å", "structure": {"cell_A": [[8.341, 0.0, 0.0], [4.038, 21.594, 0.0], [0.0, 0.0, 43.2]], "symbols": "O O Ba Ba O O Ba B B O O B O O B O B O O B O O B O O B O B O O B O O B B Ba O O Ba Ba O O O O Ba Ba O O Ba B B O O B O O B O B O O B O O B O O B O B O O B O O B B Ba O O Ba Ba O O O O Ba Ba O O Ba B B O O B O O B O B O O B O O B O O B O B O O B O O B B Ba O O Ba Ba O O O O Ba Ba O O Ba B B O O B O O B O B O O B O O B O O B O B O O B O O B B Ba O O Ba Ba O O O O Ba Ba O O Ba B B O O B O O B O B O O B O O B O O B O B O O B O O B B Ba O O Ba Ba O O O O Ba Ba O O Ba B B O O B O O B O B O O B O O B O O B O B O O B O O B B Ba O O Ba Ba O O Y Ge Y Ge Y Ge Y Ge Y Ge Y Ge Y Ge Y Ge Y Ge Y Ge Y Ge Y Ge Y Ge Y Ge Y Ge Y Ge Y Ge Y Ge Y Ge Y Ge Y Ge Y Ge Y Ge Y Ge Y Ge Y Ge Y Ge Y Ge Y Ge Y Ge Y Ge Y Ge Y Ge Y Ge Y Ge Y Ge Y Ge Y Ge Y Ge Y Ge Y Ge Y Ge Y Ge Y Ge Y Ge Y Ge Y Ge Y Ge", "substrate_atoms": 252, "positions_from_the_learned_potential_A": [[5.58, 8.43, 6.65], [5.57, 21.44, 7.04], [7.7, 7.1, 7.08], [6.51, 3.11, 7.38], [5.52, 5.43, 7.35], [4.08, 2.24, 7.72], [8.04, 21.18, 7.69], [5.4, 8.79, 7.88], [1.13, 0.35, 8.17], [2.05, 3.55, 7.9], [3.41, 6.45, 7.96], [4.64, 5.87, 8.24], [8.34, 1.17, 8.41], [8.39, 4.83, 8.2], [3.18, 2.92, 8.42], [4.32, 9.53, 8.4], [1.16, 4.28, 8.68], [1.54, 7.83, 8.61], [6.33, 8.36, 8.89], [2.64, 7.14, 8.9], [1.93, 0.09, 9.34], [4.95, 5.73, 9.62], [8.03, 1.73, 9.66], [3.33, 3.0, 9.82], [6.96, 2.5, 9.83], [4.14, 9.82, 9.76], [1.42, 4.38, 10.07], [6.25, 8.66, 10.25], [3.01, 10.38, 10.16], [3.11, 7.09, 10.25], [1.72, 0.65, 10.6], [0.56, 1.45, 10.71], [5.17, 9.48, 10.64], [4.25, 6.38, 10.66], [2.45, 3.67, 10.7], [7.29, 5.35, 11.04], [7.09, 8.18, 11.14], [2.49, 0.45, 11.64], [9.62, 8.72, 11.54], [4.97, 1.82, 11.6], [4.71, 6.33, 11.9], [2.63, 3.58, 12.01], [6.8, 3.58, 12.87], [8.88, 6.33, 12.98], [0.79, 1.94, 13.29], [5.42, 8.84, 13.34], [6.51, 0.51, 13.46], [2.94, 8.19, 13.79], [3.07, 5.41, 13.82], [6.62, 3.79, 14.16], [8.44, 6.5, 14.21], [9.32, 9.45, 14.22], [4.53, 1.53, 14.27], [5.76, 0.86, 14.48], [7.24, 7.15, 14.53], [7.22, 10.52, 14.65], [2.12, 8.76, 14.66], [5.51, 4.46, 14.69], [8.34, 9.97, 15.07], [2.61, 2.75, 15.09], [7.55, 3.3, 15.09], [3.71, 2.04, 15.29], [9.19, 6.03, 15.31], [6.09, 0.64, 15.83], [6.8, 7.43, 15.85], [2.3, 8.69, 16.05], [5.71, 8.14, 16.06], [5.25, 4.58, 16.07], [8.6, 9.86, 16.45], [7.37, 3.36, 16.48], [4.12, 5.12, 16.49], [4.14, 1.76, 16.61], [8.85, 6.26, 16.66], [7.62, 6.93, 16.87], [6.23, 4.05, 16.93], [5.34, 1.1, 16.94], [9.71, 9.19, 16.98], [8.31, 0.01, 17.32], [8.18, 2.79, 17.35], [1.27, 5.91, 17.68], [2.33, 3.44, 17.81], [3.88, 7.33, 17.85], [5.78, 0.93, 18.17], [9.89, 8.98, 18.27], [5.72, 8.98, 19.14], [1.61, 0.93, 19.24], [8.01, 7.33, 19.44], [6.49, 3.31, 19.52], [5.5, 5.78, 19.53], [4.07, 2.74, 20.91], [8.3, 21.43, 20.0], [5.55, 9.16, 20.43], [1.28, 1.08, 20.5], [2.09, 4.03, 20.61], [3.52, 6.76, 20.39], [4.72, 6.05, 20.54], [8.43, 1.72, 20.88], [8.21, 4.98, 20.6], [3.06, 3.43, 21.41], [4.42, 9.71, 21.07], [1.02, 4.73, 21.17], [1.7, 8.05, 21.22], [6.54, 8.71, 21.31], [2.78, 7.33, 21.41], [2.09, 0.61, 21.6], [4.98, 5.64, 21.86], [8.03, 1.88, 22.21], [2.87, 3.56, 22.83], [6.97, 2.62, 22.47], [4.26, 9.77, 22.49], [1.2, 5.17, 22.5], [6.32, 8.5, 22.68], [3.14, 10.31, 22.98], [3.26, 7.05, 22.72], [1.66, 0.64, 22.94], [0.46, 1.26, 23.19], [5.28, 9.23, 23.26], [4.24, 6.11, 22.96], [1.97, 4.46, 23.43], [7.07, 5.09, 23.4], [7.09, 7.64, 23.31], [2.45, 0.15, 23.92], [9.48, 8.4, 23.75], [4.74, 1.73, 23.31], [4.54, 5.59, 24.14], [1.74, 4.68, 24.72], [11.77, 19.23, 6.65], [7.72, 10.65, 7.04], [5.55, 17.9, 7.08], [4.35, 13.91, 7.38], [3.37, 16.23, 7.35], [10.27, 13.04, 7.72], [10.2, 10.38, 7.69], [11.59, 19.59, 7.88], [7.32, 11.14, 8.17], [8.24, 14.35, 7.9], [9.6, 17.25, 7.96], [10.83, 16.66, 8.24], [6.19, 11.97, 8.41], [6.24, 15.63, 8.2], [9.37, 13.71, 8.42], [10.51, 20.33, 8.4], [7.35, 15.08, 8.68], [7.73, 18.63, 8.61], [4.18, 19.16, 8.89], [8.83, 17.93, 8.9], [8.12, 10.88, 9.34], [11.14, 16.53, 9.62], [5.88, 12.52, 9.66], [9.52, 13.8, 9.82], [4.81, 13.3, 9.83], [10.33, 20.62, 9.76], [7.61, 15.18, 10.07], [4.1, 19.46, 10.25], [9.2, 21.18, 10.16], [9.3, 17.89, 10.25], [7.91, 11.44, 10.6], [6.75, 12.25, 10.71], [11.36, 20.28, 10.64], [10.44, 17.18, 10.66], [8.64, 14.47, 10.7], [5.14, 16.15, 11.04], [4.94, 18.97, 11.14], [8.68, 11.24, 11.64], [7.47, 19.52, 11.54], [2.82, 12.62, 11.6], [10.9, 17.12, 11.9], [8.82, 14.38, 12.01], [4.64, 14.38, 12.87], [6.73, 17.12, 12.98], [6.98, 12.73, 13.29], [11.61, 19.64, 13.34], [4.36, 11.31, 13.46], [9.13, 18.98, 13.79], [9.26, 16.21, 13.82], [4.46, 14.59, 14.16], [6.28, 17.29, 14.21], [7.17, 20.25, 14.22], [2.38, 12.33, 14.27], [3.61, 11.66, 14.48], [5.08, 17.95, 14.53], [5.06, 21.31, 14.65], [8.31, 19.56, 14.66], [3.36, 15.26, 14.69], [6.19, 20.77, 15.07], [8.8, 13.54, 15.09], [5.4, 14.09, 15.09], [9.9, 12.83, 15.29], [7.04, 16.83, 15.31], [3.94, 11.43, 15.83], [4.65, 18.23, 15.85], [8.49, 19.49, 16.05], [3.56, 18.94, 16.06], [3.1, 15.37, 16.07], [6.45, 20.66, 16.45], [5.22, 14.16, 16.48], [10.31, 15.91, 16.49], [10.33, 12.55, 16.61], [6.7, 17.06, 16.66], [5.47, 17.73, 16.87], [4.08, 14.85, 16.93], [3.19, 11.9, 16.94], [7.56, 19.99, 16.98], [6.16, 10.81, 17.32], [6.03, 13.59, 17.35], [7.46, 16.71, 17.68], [8.52, 14.24, 17.81], [10.07, 18.13, 17.85], [3.63, 11.73, 18.17], [7.74, 19.78, 18.27], [11.91, 19.78, 19.14], [7.8, 11.73, 19.24], [5.98, 18.02, 19.45], [4.41, 14.05, 19.49], [3.64, 16.57, 19.5], [10.53, 13.28, 20.93], [2.04, 10.67, 20.05], [11.95, 20.01, 20.45], [7.4, 11.82, 20.49], [8.6, 14.6, 20.46], [10.09, 17.55, 20.5], [11.32, 16.89, 20.58], [6.19, 12.45, 20.85], [6.41, 15.57, 20.39], [9.62, 14.15, 21.29], [10.97, 20.6, 21.34], [7.6, 15.47, 20.9], [8.5, 19.05, 21.42], [4.75, 19.59, 21.15], [9.49, 18.2, 21.56], [8.12, 11.32, 21.63], [3.44, 16.61, 21.88], [5.78, 12.73, 22.15], [9.58, 14.63, 22.63], [4.81, 13.59, 22.39], [11.1, 20.57, 22.77], [7.93, 16.2, 22.06], [4.83, 19.3, 22.52], [10.19, 21.12, 23.62], [10.03, 17.87, 22.85], [7.59, 11.3, 22.93], [6.45, 12.06, 23.19], [3.85, 19.91, 23.31], [11.12, 17.0, 23.06], [8.67, 15.59, 23.07], [5.65, 15.93, 23.28], [5.77, 18.49, 22.97], [8.09, 10.63, 23.97], [8.01, 19.27, 23.94], [2.73, 12.74, 23.62], [3.22, 16.52, 24.22], [8.37, 15.87, 24.32], [10.62, 13.81, 36.51], [10.6, 17.09, 36.55], [8.52, 16.28, 34.54], [8.54, 13.28, 34.52], [10.62, 13.84, 32.5], [10.6, 16.83, 32.48], [8.49, 16.19, 30.52], [8.54, 13.21, 30.53], [10.64, 13.77, 28.47], [10.52, 16.83, 28.51], [8.48, 16.19, 26.46], [8.67, 13.04, 26.46], [4.33, 19.21, 36.51], [0.27, 0.89, 36.55], [6.53, 0.08, 34.54], [10.59, 18.68, 34.52], [4.33, 19.24, 32.5], [0.28, 0.63, 32.48], [10.55, 21.59, 30.49], [10.55, 18.61, 30.53], [4.29, 19.18, 28.46], [0.22, 0.54, 28.41], [10.6, 21.55, 26.19], [10.42, 18.56, 26.59], [2.35, 3.01, 36.51], [2.32, 6.29, 36.55], [8.58, 5.48, 34.54], [8.6, 2.48, 34.52], [2.34, 3.04, 32.5], [2.33, 6.03, 32.48], [8.6, 5.38, 30.52], [8.6, 2.39, 30.53], [2.36, 2.92, 28.51], [2.41, 5.99, 28.55], [8.89, 5.28, 26.51], [8.55, 2.2, 26.5], [4.4, 8.41, 36.51], [4.38, 11.69, 36.55], [2.29, 10.88, 34.54], [2.31, 7.88, 34.52], [4.4, 8.44, 32.5], [4.38, 11.43, 32.48], [2.3, 10.8, 30.46], [2.34, 7.81, 30.52], [4.58, 8.35, 28.41], [4.5, 11.37, 28.42], [2.39, 10.73, 26.66], [2.42, 7.7, 26.65], [6.45, 13.81, 36.51], [6.43, 17.09, 36.55], [4.35, 16.28, 34.54], [4.37, 13.28, 34.52], [6.45, 13.84, 32.5], [6.43, 16.83, 32.48], [4.32, 16.2, 30.51], [4.37, 13.21, 30.52], [6.48, 13.74, 28.43], [6.34, 16.74, 28.48], [4.0, 16.36, 26.34], [4.44, 12.98, 26.44], [8.5, 19.21, 36.51], [4.44, 0.89, 36.55], [2.36, 0.08, 34.54], [6.42, 18.68, 34.52], [8.5, 19.24, 32.5], [4.45, 0.63, 32.48], [2.35, 0.0, 30.48], [6.38, 18.59, 30.53], [8.36, 19.19, 28.46], [4.43, 0.52, 28.36], [2.26, 0.19, 26.22], [6.25, 18.24, 26.47], [6.52, 3.01, 36.51], [6.5, 6.29, 36.55], [4.41, 5.48, 34.54], [4.43, 2.48, 34.52], [6.52, 3.04, 32.5], [6.5, 6.03, 32.48], [4.45, 5.39, 30.52], [4.44, 2.39, 30.53], [6.52, 2.95, 28.47], [6.54, 5.94, 28.47], [4.32, 5.45, 26.29], [4.46, 2.2, 26.5], [8.57, 8.41, 36.51], [8.55, 11.69, 36.55], [6.46, 10.88, 34.54], [6.49, 7.88, 34.52], [8.57, 8.44, 32.5], [8.55, 11.43, 32.48], [6.5, 10.81, 30.5], [6.51, 7.79, 30.52], [8.55, 8.34, 28.43], [8.51, 11.32, 28.34], [6.68, 11.02, 25.81], [6.66, 7.31, 26.36]], "relaxed_positions_A": [[5.58, 8.43, 6.65], [5.57, 21.44, 7.04], [7.7, 7.1, 7.08], [6.51, 3.11, 7.38], [5.52, 5.43, 7.35], [4.08, 2.24, 7.72], [8.04, 21.18, 7.69], [5.4, 8.79, 7.88], [1.13, 0.35, 8.17], [2.05, 3.55, 7.9], [3.41, 6.45, 7.96], [4.64, 5.87, 8.24], [8.34, 1.17, 8.41], [8.39, 4.83, 8.2], [3.18, 2.92, 8.42], [4.32, 9.53, 8.4], [1.16, 4.28, 8.68], [1.54, 7.83, 8.61], [6.33, 8.36, 8.89], [2.64, 7.14, 8.9], [1.93, 0.09, 9.34], [4.95, 5.73, 9.62], [8.03, 1.73, 9.66], [3.33, 3.0, 9.82], [6.96, 2.5, 9.83], [4.14, 9.82, 9.76], [1.42, 4.38, 10.07], [6.25, 8.66, 10.25], [3.01, 10.38, 10.16], [3.11, 7.09, 10.25], [1.72, 0.65, 10.6], [0.56, 1.45, 10.71], [5.17, 9.48, 10.64], [4.25, 6.38, 10.66], [2.45, 3.67, 10.7], [7.29, 5.35, 11.04], [7.09, 8.18, 11.14], [2.49, 0.45, 11.64], [9.62, 8.72, 11.54], [4.97, 1.82, 11.6], [4.71, 6.33, 11.9], [2.63, 3.58, 12.01], [6.8, 3.58, 12.87], [8.88, 6.33, 12.98], [0.79, 1.94, 13.29], [5.42, 8.84, 13.34], [6.51, 0.51, 13.46], [2.94, 8.19, 13.79], [3.07, 5.41, 13.82], [6.62, 3.79, 14.16], [8.44, 6.5, 14.21], [9.32, 9.45, 14.22], [4.53, 1.53, 14.27], [5.76, 0.86, 14.48], [7.24, 7.15, 14.53], [7.22, 10.52, 14.65], [2.12, 8.76, 14.66], [5.51, 4.46, 14.69], [8.34, 9.97, 15.07], [2.61, 2.75, 15.09], [7.55, 3.3, 15.09], [3.71, 2.04, 15.29], [9.19, 6.03, 15.31], [6.09, 0.64, 15.83], [6.8, 7.43, 15.85], [2.3, 8.69, 16.05], [5.71, 8.14, 16.06], [5.25, 4.58, 16.07], [8.6, 9.86, 16.45], [7.37, 3.36, 16.48], [4.12, 5.12, 16.49], [4.14, 1.76, 16.61], [8.85, 6.26, 16.66], [7.62, 6.93, 16.87], [6.23, 4.05, 16.93], [5.34, 1.1, 16.94], [9.71, 9.19, 16.98], [8.31, 0.01, 17.32], [8.18, 2.79, 17.35], [1.27, 5.91, 17.68], [2.33, 3.44, 17.81], [3.88, 7.33, 17.85], [5.78, 0.93, 18.17], [9.89, 8.98, 18.27], [5.72, 8.98, 19.14], [1.61, 0.93, 19.24], [8.01, 7.26, 19.53], [6.44, 3.26, 19.62], [5.48, 5.76, 19.61], [4.13, 2.57, 21.06], [8.33, 21.41, 20.2], [5.55, 9.17, 20.44], [1.25, 1.05, 20.51], [2.27, 3.93, 20.52], [3.55, 6.82, 20.46], [4.71, 6.04, 20.64], [8.41, 1.7, 20.86], [8.44, 4.77, 20.03], [3.1, 3.32, 21.45], [4.45, 9.78, 21.05], [1.05, 4.53, 20.89], [1.65, 8.0, 21.28], [6.53, 8.7, 21.3], [2.7, 7.23, 21.5], [2.03, 0.56, 21.61], [4.93, 5.58, 21.94], [8.03, 1.95, 22.2], [2.76, 3.52, 22.82], [6.96, 2.71, 22.41], [4.23, 9.74, 22.47], [0.92, 4.87, 22.23], [6.28, 8.41, 22.66], [3.13, 10.32, 22.95], [3.05, 6.78, 22.79], [1.66, 0.72, 22.97], [0.47, 1.4, 23.2], [5.16, 9.04, 23.22], [4.13, 5.93, 23.05], [1.71, 4.36, 23.28], [7.03, 5.07, 23.66], [7.08, 7.55, 23.24], [2.46, 0.28, 23.96], [9.43, 8.42, 23.89], [4.8, 1.91, 23.6], [4.45, 5.42, 24.23], [1.36, 4.68, 24.51], [11.77, 19.23, 6.65], [7.72, 10.65, 7.04], [5.55, 17.9, 7.08], [4.35, 13.91, 7.38], [3.37, 16.23, 7.35], [10.27, 13.04, 7.72], [10.2, 10.38, 7.69], [11.59, 19.59, 7.88], [7.32, 11.14, 8.17], [8.24, 14.35, 7.9], [9.6, 17.25, 7.96], [10.83, 16.66, 8.24], [6.19, 11.97, 8.41], [6.24, 15.63, 8.2], [9.37, 13.71, 8.42], [10.51, 20.33, 8.4], [7.35, 15.08, 8.68], [7.73, 18.63, 8.61], [4.18, 19.16, 8.89], [8.83, 17.93, 8.9], [8.12, 10.88, 9.34], [11.14, 16.53, 9.62], [5.88, 12.52, 9.66], [9.52, 13.8, 9.82], [4.81, 13.3, 9.83], [10.33, 20.62, 9.76], [7.61, 15.18, 10.07], [4.1, 19.46, 10.25], [9.2, 21.18, 10.16], [9.3, 17.89, 10.25], [7.91, 11.44, 10.6], [6.75, 12.25, 10.71], [11.36, 20.28, 10.64], [10.44, 17.18, 10.66], [8.64, 14.47, 10.7], [5.14, 16.15, 11.04], [4.94, 18.97, 11.14], [8.68, 11.24, 11.64], [7.47, 19.52, 11.54], [2.82, 12.62, 11.6], [10.9, 17.12, 11.9], [8.82, 14.38, 12.01], [4.64, 14.38, 12.87], [6.73, 17.12, 12.98], [6.98, 12.73, 13.29], [11.61, 19.64, 13.34], [4.36, 11.31, 13.46], [9.13, 18.98, 13.79], [9.26, 16.21, 13.82], [4.46, 14.59, 14.16], [6.28, 17.29, 14.21], [7.17, 20.25, 14.22], [2.38, 12.33, 14.27], [3.61, 11.66, 14.48], [5.08, 17.95, 14.53], [5.06, 21.31, 14.65], [8.31, 19.56, 14.66], [3.36, 15.26, 14.69], [6.19, 20.77, 15.07], [8.8, 13.54, 15.09], [5.4, 14.09, 15.09], [9.9, 12.83, 15.29], [7.04, 16.83, 15.31], [3.94, 11.43, 15.83], [4.65, 18.23, 15.85], [8.49, 19.49, 16.05], [3.56, 18.94, 16.06], [3.1, 15.37, 16.07], [6.45, 20.66, 16.45], [5.22, 14.16, 16.48], [10.31, 15.91, 16.49], [10.33, 12.55, 16.61], [6.7, 17.06, 16.66], [5.47, 17.73, 16.87], [4.08, 14.85, 16.93], [3.19, 11.9, 16.94], [7.56, 19.99, 16.98], [6.16, 10.81, 17.32], [6.03, 13.59, 17.35], [7.46, 16.71, 17.68], [8.52, 14.24, 17.81], [10.07, 18.13, 17.85], [3.63, 11.73, 18.17], [7.74, 19.78, 18.27], [11.91, 19.78, 19.14], [7.8, 11.73, 19.24], [6.06, 18.0, 19.57], [4.42, 14.09, 19.57], [3.63, 16.61, 19.51], [10.64, 13.18, 21.04], [2.01, 10.63, 20.19], [11.91, 19.99, 20.44], [7.38, 11.85, 20.5], [8.74, 14.48, 20.46], [10.01, 17.45, 20.5], [11.29, 16.89, 20.6], [6.21, 12.55, 20.82], [6.62, 15.49, 20.08], [9.68, 14.02, 21.38], [10.89, 20.6, 21.19], [7.66, 15.3, 20.83], [8.35, 18.89, 21.4], [4.66, 19.54, 21.18], [9.37, 18.07, 21.58], [8.05, 11.3, 21.64], [3.43, 16.65, 21.9], [5.81, 12.87, 22.13], [9.55, 14.48, 22.71], [4.92, 13.82, 22.35], [10.92, 20.62, 22.62], [7.8, 15.92, 22.07], [4.69, 19.39, 22.59], [9.89, 21.17, 23.27], [9.91, 17.75, 22.86], [7.47, 11.28, 22.93], [6.38, 12.12, 23.15], [3.65, 20.03, 23.26], [11.04, 16.95, 23.08], [8.59, 15.41, 23.11], [5.67, 16.1, 23.53], [5.64, 18.64, 23.11], [7.88, 10.53, 23.95], [8.01, 19.37, 24.04], [2.92, 12.8, 23.79], [3.14, 16.45, 24.23], [8.31, 15.77, 24.35], [10.66, 13.82, 36.64], [10.64, 17.09, 36.68], [8.56, 16.28, 34.67], [8.58, 13.29, 34.66], [10.66, 13.85, 32.63], [10.64, 16.83, 32.61], [8.51, 16.25, 30.62], [8.59, 13.3, 30.62], [10.7, 13.85, 28.57], [10.51, 16.91, 28.62], [8.51, 16.19, 26.52], [8.75, 13.04, 26.53], [4.37, 19.21, 36.64], [0.31, 0.9, 36.68], [6.57, 0.09, 34.67], [10.63, 18.68, 34.66], [4.37, 19.25, 32.63], [0.31, 0.64, 32.61], [10.59, 21.65, 30.62], [10.58, 18.7, 30.64], [4.32, 19.24, 28.58], [0.29, 0.64, 28.59], [10.59, 21.62, 26.65], [10.42, 18.61, 26.65], [2.39, 3.02, 36.64], [2.36, 6.3, 36.68], [8.62, 5.48, 34.67], [8.64, 2.49, 34.66], [2.38, 3.05, 32.63], [2.37, 6.04, 32.61], [8.64, 5.45, 30.63], [8.63, 2.49, 30.66], [2.37, 3.04, 28.66], [2.45, 6.07, 28.66], [8.97, 5.3, 26.58], [8.55, 2.25, 26.62], [4.44, 8.42, 36.64], [4.42, 11.69, 36.68], [2.33, 10.88, 34.67], [2.35, 7.89, 34.66], [4.44, 8.45, 32.63], [4.42, 11.43, 32.61], [2.35, 10.87, 30.6], [2.39, 7.92, 30.63], [4.6, 8.43, 28.58], [4.55, 11.47, 28.6], [2.44, 10.75, 26.86], [2.48, 7.7, 26.7], [6.49, 13.82, 36.64], [6.47, 17.09, 36.68], [4.39, 16.28, 34.67], [4.41, 13.29, 34.66], [6.49, 13.85, 32.63], [6.47, 16.83, 32.61], [4.35, 16.25, 30.62], [4.43, 13.31, 30.62], [6.53, 13.82, 28.52], [6.36, 16.8, 28.56], [3.92, 16.44, 26.42], [4.54, 12.96, 26.55], [8.54, 19.21, 36.64], [4.48, 0.9, 36.68], [2.4, 0.09, 34.67], [6.46, 18.68, 34.66], [8.54, 19.25, 32.63], [4.49, 0.64, 32.61], [2.38, 0.05, 30.63], [6.42, 18.69, 30.63], [8.38, 19.27, 28.56], [4.42, 0.66, 28.58], [2.28, 0.33, 26.3], [6.25, 18.25, 26.54], [6.56, 3.02, 36.64], [6.53, 6.3, 36.68], [4.45, 5.48, 34.67], [4.47, 2.49, 34.66], [6.55, 3.05, 32.63], [6.54, 6.04, 32.61], [4.5, 5.45, 30.64], [4.48, 2.48, 30.64], [6.55, 3.06, 28.6], [6.62, 6.04, 28.57], [4.42, 5.54, 26.45], [4.43, 2.3, 26.69], [8.61, 8.42, 36.64], [8.59, 11.69, 36.68], [6.5, 10.88, 34.67], [6.52, 7.89, 34.66], [8.61, 8.45, 32.63], [8.59, 11.43, 32.61], [6.54, 10.85, 30.63], [6.57, 7.88, 30.62], [8.62, 8.43, 28.55], [8.57, 11.43, 28.53], [6.78, 11.0, 26.01], [6.72, 7.4, 26.46]], "largest_force_eV_per_A": 0.048}, "notes_on_the_results": {"warnings": ["The joined cell has rearranged, moving an atom of O in BaB₂O₄ by 1.7 Å, and another search could end elsewhere."]}, "run_times": ["structure search with the learned potential PET-MAD and D3 (348 atoms): 1,624 s on 16 vCPUs (AMD EPYC).", "r²SCAN+rVV10 potentials and edges of a bulk crystal in our DFT code (42 atoms): 18 s on 16 vCPUs (AMD EPYC).", "HSE06 band edges of a bulk crystal in our DFT code (42 atoms): 25 s on 60 vCPUs (AMD EPYC).", "r²SCAN+rVV10 relaxation of a slab in our DFT code (348 atoms): 5,186 s on 60 vCPUs (Intel Xeon).", "r²SCAN+rVV10 relaxation of a slab in our DFT code, 4 runs (96 to 348 atoms): 209 to 4,256 s each on 16 vCPUs (AMD EPYC, Intel Xeon).", "r²SCAN+rVV10 single point of a slab in our DFT code (348 atoms): 385 s on 60 vCPUs (Intel Xeon).", "r²SCAN+rVV10 single point of a slab in our DFT code, 2 runs (96 to 252 atoms): 159 to 377 s each on 16 vCPUs (Intel Xeon).", "r²SCAN+rVV10 relaxation of a slab in our DFT code, with no result as it stopped with an error, 2 runs: 1,281 to 1,482 s each on 16 vCPUs (Intel Xeon)."]}